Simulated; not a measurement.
{"series": "Diffusion of F as an interstitial, or on a site beside an interstitial N atom, along grain boundaries of TiN (rock salt)", "what_changes": "the boundary", "about": "These values are gathered from the members' own records, and the series may have further members that aren't given here. A pair of members is compared in the methods that have both. The methods disagree on it if two put it in opposite orders, each by more than any stated margin, and it's otherwise too close to tell if one is within that margin. Signs are counted likewise. A percentage is null where the mean size is within the margin. Agreement between methods doesn't show that they're right.", "quantities": [{"quantity": "migration barrier in the easiest direction, in eV", "methods_and_checks": ["r²SCAN forms and saddles in the DFT code, from a learned potential's search, with the other methods as single points on those structures, scaled to their own lattices. They're at 0 K, with one defect in a small periodic cell. Each migration barrier counts from the lowest state in its own cell, so a boundary that binds the mover can have a higher one than the crystal and still carry more. A migration barrier leaves out the cost of forming the defect. No antisites were sought. Too few measurements could be compared to pass or fail our migration barriers in conducting compounds. The mean error of r²SCAN was 1.56 eV for 3 loosely measured activation energies of guests in films of TiN (205% of their size, with all of ours too high). Such measurements disagree widely, and a film may have open gaps between its grains."], "members": [{"member": "Σ3 (111)[1-10] symmetric tilt boundary", "r²SCAN": 2.46, "PBEsol": 2.38, "RPBE": 2.03}, {"member": "Σ5 (210)[001] symmetric tilt boundary", "r²SCAN": 0.65, "PBEsol": 0.61, "RPBE": 0.62}, {"member": "Σ5 (310)[001] symmetric tilt boundary", "r²SCAN": 2.3, "PBEsol": 2.25, "RPBE": 1.98}, {"member": "Σ13 (510)[001] symmetric tilt boundary", "r²SCAN": 1.11, "PBEsol": 1.06, "RPBE": 1.03}, {"member": "Σ3 (112)[1-10] symmetric tilt boundary", "r²SCAN": 2.53, "PBEsol": 2.35, "RPBE": 2.15}], "agreement": {"margin": 0.05, "all methods": {"on_each_member's_sign": {"agree": 5, "disagree": 0}, "on_each_pair's_order": {"agree": 8, "disagree": 0, "too_close_to_tell": 2}}, "PBEsol against r²SCAN": {"on_each_member's_sign": {"agree": 5, "disagree": 0}, "on_each_pair's_order": {"agree": 9, "disagree": 0, "too_close_to_tell": 1}, "mean_difference": -0.08, "mean_absolute_difference_as_percent_of_the_mean_size": 4.4, "mean_absolute_difference_in_changes_between_members_as_percent_of_their_mean_size": 6.1}, "RPBE against r²SCAN": {"on_each_member's_sign": {"agree": 5, "disagree": 0}, "on_each_pair's_order": {"agree": 9, "disagree": 0, "too_close_to_tell": 1}, "mean_difference": -0.248, "mean_absolute_difference_as_percent_of_the_mean_size": 13.7, "mean_absolute_difference_in_changes_between_members_as_percent_of_their_mean_size": 21.5}}}, {"quantity": "segregation energy of the lowest state, in eV (negative where it's bound)", "methods_and_checks": ["r²SCAN forms and saddles in the DFT code, from a learned potential's search, with the other methods as single points on those structures, scaled to their own lattices. They're at 0 K, with one defect in a small periodic cell. Each migration barrier counts from the lowest state in its own cell, so a boundary that binds the mover can have a higher one than the crystal and still carry more. A migration barrier leaves out the cost of forming the defect. No antisites were sought. Too few measurements could be compared to pass or fail our migration barriers in conducting compounds. The mean error of r²SCAN was 1.56 eV for 3 loosely measured activation energies of guests in films of TiN (205% of their size, with all of ours too high). Such measurements disagree widely, and a film may have open gaps between its grains."], "members": [{"member": "Σ3 (111)[1-10] symmetric tilt boundary", "r²SCAN": -2.2, "PBEsol": -1.98, "RPBE": -1.89}, {"member": "Σ5 (210)[001] symmetric tilt boundary", "r²SCAN": -6.85, "PBEsol": -6.77, "RPBE": -6.45}, {"member": "Σ5 (310)[001] symmetric tilt boundary", "r²SCAN": -5.39, "PBEsol": -5.23, "RPBE": -5.04}, {"member": "Σ13 (510)[001] symmetric tilt boundary", "r²SCAN": -7.45, "PBEsol": -7.36, "RPBE": -7.11}, {"member": "Σ3 (112)[1-10] symmetric tilt boundary", "r²SCAN": -5.82, "PBEsol": -5.67, "RPBE": -5.42}], "agreement": {"margin": 0.05, "all methods": {"on_each_member's_sign": {"agree": 5, "disagree": 0}, "on_each_pair's_order": {"agree": 10, "disagree": 0}}, "PBEsol against r²SCAN": {"on_each_member's_sign": {"agree": 5, "disagree": 0}, "on_each_pair's_order": {"agree": 10, "disagree": 0}, "mean_difference": 0.14, "mean_absolute_difference_as_percent_of_the_mean_size": 2.5, "mean_absolute_difference_in_changes_between_members_as_percent_of_their_mean_size": 2.9}, "RPBE against r²SCAN": {"on_each_member's_sign": {"agree": 5, "disagree": 0}, "on_each_pair's_order": {"agree": 10, "disagree": 0}, "mean_difference": 0.36, "mean_absolute_difference_as_percent_of_the_mean_size": 6.5, "mean_absolute_difference_in_changes_between_members_as_percent_of_their_mean_size": 2.0}}}, {"quantity": "migration barrier in the easiest direction less the perfect crystal's, in eV", "methods_and_checks": ["r²SCAN forms and saddles in the DFT code, from a learned potential's search, with the other methods as single points on those structures, scaled to their own lattices. They're at 0 K, with one defect in a small periodic cell. Each migration barrier counts from the lowest state in its own cell, so a boundary that binds the mover can have a higher one than the crystal and still carry more. A migration barrier leaves out the cost of forming the defect. No antisites were sought. Too few measurements could be compared to pass or fail our migration barriers in conducting compounds. The mean error of r²SCAN was 1.56 eV for 3 loosely measured activation energies of guests in films of TiN (205% of their size, with all of ours too high). Such measurements disagree widely, and a film may have open gaps between its grains."], "members": [{"member": "Σ3 (111)[1-10] symmetric tilt boundary", "r²SCAN": 1.32, "PBEsol": 1.2, "RPBE": 1.09}, {"member": "Σ5 (210)[001] symmetric tilt boundary", "r²SCAN": -0.49, "PBEsol": -0.57, "RPBE": -0.32}, {"member": "Σ5 (310)[001] symmetric tilt boundary", "r²SCAN": 1.16, "PBEsol": 1.07, "RPBE": 1.04}, {"member": "Σ13 (510)[001] symmetric tilt boundary", "r²SCAN": -0.03, "PBEsol": -0.12, "RPBE": 0.09}, {"member": "Σ3 (112)[1-10] symmetric tilt boundary", "r²SCAN": 1.38, "PBEsol": 1.17, "RPBE": 1.21}], "agreement": {"margin": 0.05, "all methods": {"on_each_member's_sign": {"agree": 4, "disagree": 1}, "on_each_pair's_order": {"agree": 8, "disagree": 0, "too_close_to_tell": 2}}, "PBEsol against r²SCAN": {"on_each_member's_sign": {"agree": 4, "disagree": 0, "too_close_to_tell": 1}, "on_each_pair's_order": {"agree": 9, "disagree": 0, "too_close_to_tell": 1}, "mean_difference": -0.118, "mean_absolute_difference_as_percent_of_the_mean_size": 13.5, "mean_absolute_difference_in_changes_between_members_as_percent_of_their_mean_size": 5.7}, "RPBE against r²SCAN": {"on_each_member's_sign": {"agree": 4, "disagree": 0, "too_close_to_tell": 1}, "on_each_pair's_order": {"agree": 9, "disagree": 0, "too_close_to_tell": 1}, "mean_difference": -0.046, "mean_absolute_difference_as_percent_of_the_mean_size": 18.5, "mean_absolute_difference_in_changes_between_members_as_percent_of_their_mean_size": 21.4}}}, {"quantity": "activation energy of that mover's dilute flux in the easiest direction less the perfect crystal's, in eV (with the segregation energy counted)", "methods_and_checks": ["r²SCAN forms and saddles in the DFT code, from a learned potential's search, with the other methods as single points on those structures, scaled to their own lattices. They're at 0 K, with one defect in a small periodic cell. Each migration barrier counts from the lowest state in its own cell, so a boundary that binds the mover can have a higher one than the crystal and still carry more. A migration barrier leaves out the cost of forming the defect. No antisites were sought. Too few measurements could be compared to pass or fail our migration barriers in conducting compounds. The mean error of r²SCAN was 1.56 eV for 3 loosely measured activation energies of guests in films of TiN (205% of their size, with all of ours too high). Such measurements disagree widely, and a film may have open gaps between its grains."], "members": [{"member": "Σ3 (111)[1-10] symmetric tilt boundary", "r²SCAN": -0.88, "PBEsol": -0.77, "RPBE": -0.8}, {"member": "Σ5 (210)[001] symmetric tilt boundary", "r²SCAN": -7.34, "PBEsol": -7.34, "RPBE": -6.77}, {"member": "Σ5 (310)[001] symmetric tilt boundary", "r²SCAN": -4.23, "PBEsol": -4.15, "RPBE": -4.01}, {"member": "Σ13 (510)[001] symmetric tilt boundary", "r²SCAN": -7.48, "PBEsol": -7.48, "RPBE": -7.03}, {"member": "Σ3 (112)[1-10] symmetric tilt boundary", "r²SCAN": -4.44, "PBEsol": -4.51, "RPBE": -4.21}], "agreement": {"margin": 0.05, "all methods": {"on_each_member's_sign": {"agree": 5, "disagree": 0}, "on_each_pair's_order": {"agree": 10, "disagree": 0}}, "PBEsol against r²SCAN": {"on_each_member's_sign": {"agree": 5, "disagree": 0}, "on_each_pair's_order": {"agree": 10, "disagree": 0}, "mean_difference": 0.024, "mean_absolute_difference_as_percent_of_the_mean_size": 1.1, "mean_absolute_difference_in_changes_between_members_as_percent_of_their_mean_size": 2.7}, "RPBE against r²SCAN": {"on_each_member's_sign": {"agree": 5, "disagree": 0}, "on_each_pair's_order": {"agree": 10, "disagree": 0}, "mean_difference": 0.31, "mean_absolute_difference_as_percent_of_the_mean_size": 6.4, "mean_absolute_difference_in_changes_between_members_as_percent_of_their_mean_size": 7.4}}}]}